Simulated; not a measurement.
{"reaction": "SiH2I2 + SnCl4 → SiHClI2 + SnHCl3", "what": "Exchange of ligands in the gas: H on Si changes places with Cl on the Sn of SnCl4.", "about": "One reaction of two uncharged molecules in the gas. The first is a precursor for atomic layer or chemical vapour deposition, a fragment of one or the product of its earlier exchanges, and the other a co-reactant, etchant, by-product or radical that it may meet. Such reactions run where doses overlap, and are only analogues of those on a surface. The reaction was listed by rule, so the same pair may react faster in another way, and its molecules may never have been made. Each is taken as a monomer, though some, such as BH3 and many of Al's, dimerise. Formulas show which atoms are joined, and no multiple bonds.", "method": {"program": "PySCF 2.15.1, in Gaussian basis sets with density fitting. Elements beyond Kr have scalar-relativistic core potentials, and lighter ones no relativity.", "search": "The learned potential OrbMol-v2 searched each molecule's shapes, conformers and spins. It sought the path from random guesses with the bonds half made, and by drawing the free molecules together, and followed each saddle down on both sides. Isomers of one complex are taken to interconvert freely.", "structures": "The lowest few forms of each molecule and the lowest path's saddles were relaxed in ωB97X-D3(BJ), in def2-TZVP with def2-SVP on C and H. So were that path's intermediates, and the reactants' complex and the deepest one where the potential binds them by over 34 kJ/mol, in one whole spin. That functional also gave the harmonic vibrations (by finite differences), the dipoles, the Mayer bond orders and the Hirshfeld charges, whose free atoms are spherical, spin-restricted Hartree–Fock ones.", "energies": "Single points on those structures in def2-TZVPD, with no counterpoise correction. ωB97M-V is the main method, and each molecule has the spin that is lowest in it. Open shells are unrestricted, and so is a singlet saddle, pair's complex or molecule with a partly filled d shell, where ωB97X-D3(BJ) finds that lower. Those states were tested for stability only in that functional, from which the others start. The d⁰ molecules of Cr, Ru and Os were tested too, unless a doubt says otherwise, but are taken as open shells only where all four functionals prefer that by 8 kJ/mol or more, since exact exchange favours it. Other singlet molecules are restricted and untested. r²SCAN has no exact exchange, and usually puts barriers too low. Spin–orbit coupling is left out, but for the levels of free O, OH and halogen atoms, which are from separate first-order PBE0 runs in our DFT code.", "CCSD(T)": "On restricted Hartree–Fock orbitals with a frozen core, in def2-TZVPP, plus MP2's change on going to def2-QZVPP. It isn't extrapolated to a complete basis. Transition metals' outer s and p shells, and the d shells of Ga to Br and In to I, are correlated in these valence bases with no counterpoise correction, which overbinds their saddles and complexes (by up to 26 kJ/mol, or 39%, in a few tests in MP2).", "thermal_terms": "Ideal gases at 1 bar, of rigid rotors with unscaled harmonic vibrations, each in one conformer. The entropy of modes under about 100 cm⁻¹ is damped by Grimme's formula. All the methods share these terms.", "rates": "Transition-state theory from the free reactants over each saddle, with Eckart's tunnelling. That is in series with their meeting, as hard spheres 5 Å across, and with the products' parting, by detailed balance with such a meeting (or for a single product, with its falling apart at kT/h). They're forward rates, in the limit of high pressure, with any complex in a steady state. An error of 10 kJ/mol changes one eightfold at 300 °C. The shared entropies' error can be tenfold too, and isn't in the spread."}, "known_errors": ["Against measurements on small molecules, ωB97M-V missed three of our five marks. Its reaction enthalpies are off by 7 kJ/mol on average (8%) in 27 cases with no transition metal, which passed, and by 20 (24%) in 14 with one, which missed. Its 16 rates of abstraction are off threefold on average, which passed. Its 12 other rates are off twentyfold, and their changes between like cases by 106%, which missed. The worst are its only two of transition metals: Ti(NMe2)4 with NH3 is ten million times too slow, for no known reason, and Fe(CO)4 with H2, which changes spin, 20,000 times too fast. Its 20 activation energies are off by 7 kJ/mol (42%), which missed. In that order CCSD(T), which lacks that Ti case, is off by 6%, 16%, elevenfold, eightfold and 21%. Four more cases have no calculated rate. Nearly all the rates are of silanes and germanes, and none is of Mo, W, Ru, Rh or Ir, nor of an exchange between centres, a silylation, an addition to an oxo or a transfer of O.", "In 47 random cases with a rate, most of them small, a separate search from other random starts gave one over ten times higher in 1 (2%), by 300,000 times, and over ten times lower in 2.", "DFT refines only the potential's lowest saddle for a stage, unless that fails. "], "molecules": {"SiH2I2": {"spin": "singlet", "reacting_bonds": ["Si–H 1.48 Å, order 0.94"], "charges_e": ["Si +0.24"], "dipole_D": 0.84, "symmetry_number": 2}, "SnCl4": {"spin": "singlet", "reacting_bonds": ["Sn–Cl 2.28 Å, order 1.04"], "charges_e": ["Sn +0.56"], "dipole_D": 0.02, "symmetry_number": 12}, "SiHClI2": {"spin": "singlet", "reacting_bonds": ["Si–Cl 2.03 Å, order 1.21"], "charges_e": ["Si +0.25"], "dipole_D": 0.63, "symmetry_number": 1}, "SnHCl3": {"spin": "singlet", "reacting_bonds": ["Sn–H 1.69 Å, order 0.91"], "charges_e": ["Sn +0.55"], "dipole_D": 2.09, "symmetry_number": 3}}, "reaction_enthalpy_at_298_K_kJ_mol": {"ωB97M-V": -21.1, "PW6B95-D3(BJ)": -19.3, "PBE0-D3(BJ)": -19.9, "r²SCAN-D4": -18.8, "CCSD(T)": -15.4, "range": "5.7 kJ/mol, 30% of their mean size", "signs": "agree"}, "of_which_zero_point_kJ_mol": -1.6, "reaction_entropy_at_298_K_J_mol_K": 16.6, "ωB97M-V_reaction_free_energy_at_1_bar_kJ_mol": {"100 °C": -27.4, "200 °C": -29.3, "300 °C": -31.3, "400 °C": -33.4}, "paths": [{"whole_spin": "singlet", "tries": 192, "path": "The lowest found. A lower one may exist.", "stages": [{"saddle_between": "the reactants' complex and the products' complex, by descents in DFT", "imaginary_mode_cm-1": "110i", "enthalpy_over_the_free_reactants_at_298_K_kJ_mol": {"ωB97M-V": 125.5, "PW6B95-D3(BJ)": 109.2, "PBE0-D3(BJ)": 104.6, "r²SCAN-D4": 106.8, "CCSD(T)": 123.5, "range": "20.9 kJ/mol, 18% of their mean size", "signs": "agree"}, "of_which_zero_point_kJ_mol": 3.0, "entropy_at_298_K_J_mol_K": -176.0, "parting": ["Si–H 1.63 Å, order 0.49", "Sn–Cl 2.47 Å, order 0.59"], "forming": ["Si–Cl 2.33 Å, order 0.66", "Sn–H 1.89 Å, order 0.43"], "other_bonds_between_the_two": ["Si–Sn 3.17 Å, order 0.14"], "charge_on_the_first_reactants_atoms_e": -0.04, "structure_Å": "I 0.00 0.00 0.00; Si -0.89 0.30 -2.23; H -2.05 -0.77 -1.81; H 0.24 0.97 -2.89; I -2.66 1.89 -2.62; Sn -2.46 -2.43 -2.62; Cl -2.40 -4.24 -4.04; Cl -4.55 -1.60 -3.00; Cl -2.00 -3.40 -0.59; Cl -0.56 -1.38 -3.80"}]}], "rates": {"°C": [100, 200, 300, 400], "log10_rate_constant_cm3_per_molecule_and_s": {"ωB97M-V": [-33.3, -29.6, -27.2, -25.4], "PW6B95-D3(BJ)": [-31.1, -27.8, -25.7, -24.2], "PBE0-D3(BJ)": [-30.4, -27.3, -25.3, -23.8], "r²SCAN-D4": [-30.7, -27.5, -25.5, -24.0], "CCSD(T)": [-33.1, -29.4, -27.0, -25.3], "range": [2.9, 2.3, 1.9, 1.6]}, "ωB97M-V_log10_chance_per_collision": [-23.6, -19.9, -17.5, -15.8], "ωB97M-V_limited_at_300_°C_by": "a saddle", "ωB97M-V_tunnelling_factor_at_the_highest_saddle": [1.0, 1.0, 1.0, 1.0]}, "run_times": ["search over shapes, conformers and spins, with the learned potential OrbMol-v2, 4 runs (5 atoms): 13 to 21 s each on 4 vCPUs (AMD EPYC, Intel Xeon).", "ωB97X-D3(BJ) relaxations and vibrations, and single points in four functionals, in PySCF (5 atoms): 118 s on 4 vCPUs (AMD EPYC).", "ωB97X-D3(BJ) relaxations and vibrations, and single points in four functionals, in PySCF, 3 runs (5 atoms): 115 to 156 s each on 8 vCPUs (Intel Xeon).", "search for a reaction's path, with the learned potential OrbMol-v2, 2 runs (10 atoms): 204 to 320 s each on 16 vCPUs (AMD EPYC).", "ωB97X-D3(BJ) saddle search and vibrations, and single points in four functionals, in PySCF (10 atoms): 3,573 s on 16 vCPUs (AMD EPYC).", "CCSD(T) in a triple-zeta basis, and MP2 in that and a quadruple-zeta one, in PySCF (10 atoms): 6,373 s on 32 vCPUs (AMD EPYC).", "CCSD(T) in a triple-zeta basis, and MP2 in that and a quadruple-zeta one, in PySCF, 4 runs (5 atoms): 93 to 290 s each on 8 vCPUs (AMD EPYC)."]}